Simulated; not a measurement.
{"series": "Single impacts of Ar at 50 eV on bare Cu(100), along the normal", "what_changes": "the aim", "about": "These values are gathered from the members' own records, and the series may have further members that aren't given here. A pair of members is compared in the methods that have both. The methods disagree on it if two put it in opposite orders, each by more than any stated margin, and it's otherwise too close to tell if one is within that margin. Signs are counted likewise. A percentage is null where the mean size is within the margin. Agreement between methods doesn't show that they're right.", "quantities": [{"quantity": "the share of its energy that the projectile takes away, in %", "methods_and_checks": ["Each value is from one trajectory of a neutral atom into a slab at rest, by Born–Oppenheimer dynamics in VASP in the functional that is named. In r²SCAN this method passed our check against measured scattering and trapping of noble gases on Pt and W, which doesn't test damage or sputtering. The periodic cells are small, which can change what leaves and the damage. Such cells were tested against much larger ones with Ar, on a learned potential. Where either cell lost an atom off its top, both lost as many in about 70%. The counts of broken bonds differed by 28% of their mean. Bonds are judged by distance."], "members": [{"member": "a point 0.1 Å from the highest Cu atom", "note": "In r²SCAN: The Ar is reflected, and keeps 4.91 eV (9.8% of its energy). Nothing else leaves within 184 fs. The impact reaches the slab's back, so the slab wasn't relaxed. Its own record lists a doubt.", "r²SCAN": 9.8}, {"member": "point 1 of an evenly scattered sequence", "note": "In r²SCAN: The Ar is reflected, and keeps 1.16 eV (2.3% of its energy). Nothing else leaves within 652 fs. Once relaxed, atoms of the slab that have moved by over 1 Å: 2 Cu (the deepest began 1.8 Å beneath the host's top), of which 1 took a like atom's place. The furthest move is 9.05 Å. Bonds between its remaining atoms that are broken: 15 Cu–Cu. New ones: 7 Cu–Cu (2.38 to 2.55 Å). Its own record lists a doubt.", "r²SCAN": 2.3}]}, {"quantity": "the projectile's greatest depth beneath the host's highest atom, in Å", "methods_and_checks": ["Each value is from one trajectory of a neutral atom into a slab at rest, by Born–Oppenheimer dynamics in VASP in the functional that is named. In r²SCAN this method passed our check against measured scattering and trapping of noble gases on Pt and W, which doesn't test damage or sputtering."], "members": [{"member": "a point 0.1 Å from the highest Cu atom", "note": "Its own record lists a doubt.", "r²SCAN": -1.05}, {"member": "point 1 of an evenly scattered sequence", "note": "Its own record lists a doubt.", "r²SCAN": 0.4}]}, {"quantity": "the greatest kinetic energy of any of the slab's atoms, in eV", "methods_and_checks": ["Each value is from one trajectory of a neutral atom into a slab at rest, by Born–Oppenheimer dynamics in VASP in the functional that is named. In r²SCAN this method passed our check against measured scattering and trapping of noble gases on Pt and W, which doesn't test damage or sputtering."], "members": [{"member": "a point 0.1 Å from the highest Cu atom", "note": "Its own record lists a doubt.", "r²SCAN": 41.15}, {"member": "point 1 of an evenly scattered sequence", "note": "Its own record lists a doubt.", "r²SCAN": 16.18}]}, {"quantity": "the potential energy at the step with the greatest force on the projectile, in eV", "methods_and_checks": ["Single points in VASP on structures from one r²SCAN trajectory for each member, counted from the slab at rest and the projectile far away. All the methods share those structures, and what an impact leaves is partly chance, so their agreement doesn't make a jump between members a trend. No such energy has been checked against a measurement."], "members": [{"member": "a point 0.1 Å from the highest Cu atom", "note": "Its own record lists a doubt.", "r²SCAN": 31.75, "r²SCAN+rVV10": 31.55, "PBEsol": 30.91, "RPBE": 32.75}, {"member": "point 1 of an evenly scattered sequence", "note": "Its own record lists a doubt.", "r²SCAN": 19.8, "r²SCAN+rVV10": 19.58, "PBEsol": 18.97, "RPBE": 20.99}], "agreement": {"margin": 0.2, "all methods": {"on_each_member's_sign": {"agree": 2, "disagree": 0}, "on_each_pair's_order": {"agree": 1, "disagree": 0}}, "r²SCAN+rVV10 against r²SCAN": {"on_each_member's_sign": {"agree": 2, "disagree": 0}, "on_each_pair's_order": {"agree": 1, "disagree": 0}, "mean_difference": -0.21, "mean_absolute_difference_as_percent_of_the_mean_size": 0.8, "mean_absolute_difference_in_changes_between_members_as_percent_of_their_mean_size": 0.2}, "PBEsol against r²SCAN": {"on_each_member's_sign": {"agree": 2, "disagree": 0}, "on_each_pair's_order": {"agree": 1, "disagree": 0}, "mean_difference": -0.835, "mean_absolute_difference_as_percent_of_the_mean_size": 3.2, "mean_absolute_difference_in_changes_between_members_as_percent_of_their_mean_size": 0.1}, "RPBE against r²SCAN": {"on_each_member's_sign": {"agree": 2, "disagree": 0}, "on_each_pair's_order": {"agree": 1, "disagree": 0}, "mean_difference": 1.09, "mean_absolute_difference_as_percent_of_the_mean_size": 4.2, "mean_absolute_difference_in_changes_between_members_as_percent_of_their_mean_size": 1.6}}}]}